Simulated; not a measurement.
{"subject": "Diffusion of Cl along the coherent interface of Ir(111) with Ru(0001)", "series": ["Solutes and the host's own atoms diffusing along the coherent interface of Ir(111) with Ru(0001), in which the moving element changes", "Diffusion of Cl along interfaces of Ir (fcc), in which the liner or cap changes"], "method": "Plane-wave PAW r²SCAN, at a cutoff of 570 eV, with no spin–orbit coupling, zero-point energy, tunnelling or entropy. The periodic cell has 120 sites and one defect, 9.4 Å from its images. Its size is fixed, as are the atoms at its second interface, 13.3 Å away through the Ir and 8.5 Å on the other side. The perfect crystal's cell has 108 sites, and meshes that are about as dense. A learned potential proposed the defect's forms and the hops between them, some of several atoms at once, from 4.5 Å into the Ir, where heights are negative, to 1.0 Å beyond the interface. The guest wasn't tried on the sites of the Ru or inside that, where it may lie lower. An optimiser of ours then relaxed on r²SCAN's forces the forms that might be lowest, and the forms and saddles of the lowest routes, aiming at 0.03 eV/Å, on 6 k-points and with a Gaussian smearing of 0.25 eV. Those runs had no spin. It passed by those of the host's hops that the potential, corrected by the case's DFT results, put about 0.3 eV or more under their route's top. Hops in which atoms pass from site to site in a ring round the cell were left out. Each relaxed hop was traced from end to end, in steps that move no atom by more than about 1 Å, so a short one may have no points but its ends and its top. No frequencies were calculated. Each energy is a single point on 36 k-points, with a search for lower electronic states, extrapolated from a smearing of 0.15 eV. There the program solves a few k-points and interpolates to the rest, and the search's trials take a coarser mesh. The other methods are such single points on r²SCAN's deciding structures, on 36 k-points, scaled to their own volume of Ir: PBEsol (390 eV, lengths × 0.9959) and RPBE (390 eV, lengths × 1.011). Lengths, charges and moments are r²SCAN's. A route is a chain of hops that carries Cl on without end, at least partly along the named direction, and its migration barrier is its highest point over that defect's lowest form. A guest and its vacancy or extra atom travel together, within about half the cell's width, so routes on which they part are left out. Each activation energy counts from the lowest state in its own cell, so where the interface binds the mover it can have a higher one than the crystal and still carry more. An activation energy adds the cost of forming that defect from the lowest state of Cl in the same cell, with the host's atoms taken from or given to the perfect crystal.", "known_errors": "In random cases without a gap, a second search, twice as hard and on another potential, changed the easiest direction's value by 0.03 eV on average (2% of the mean value), and by over 0.1 eV in 4 of 32, and the other direction's by 0.02 eV on average (1% of the mean value), and by over 0.1 eV in 3 of 32. In tests, mostly of metals' grain boundaries, a new search in a cell of about twice the area changed the easiest direction's value by 0.15 eV on average (8% of the mean value), and by over 0.1 eV in 7 of 12, and the other direction's by 0.13 eV on average (6% of the mean value), and by over 0.1 eV in 3 of 11. One ordered boundary or interface at 0 K isn't a real one, which is more disordered and has many routes.", "lab_check": "This sort missed its lab check, of activation energies along wires' interfaces. Differences between liners or caps were off by 0.39 eV, or 128% of their measured size. Real liners and caps are often amorphous, and ours are crystals.", "clean_interface": {"method": "r²SCAN", "surface_cells_of_wire_and_partner": [1, 1], "angle_between_their_shortest_lattice_vectors_deg": 0.0, "wire_strain_percent": 0, "partner_principal_strains_percent": [0.5, 0.5], "wire_thickness_A": 13.3, "partner_thickness_A": 8.5, "wire_atoms_in_a_full_layer": 12, "wire_atoms_added_at_the_interface": 0, "wires_outer_layers": [{"atoms": 12, "spacing_from_the_partners_first_layer_A": 2.17}], "pairs_across_the_interface": {"Ir-Ru": {"shortest_A": 2.68, "within_3.44_A": {"pairs_per_nm2": 46.9, "mean_A": 2.68}}}, "work_of_separation_J_m2": 5.48, "work_of_parting_one_layer_within_the_wire_J_m2": 4.76, "found_by": "learned potentials' searches over translations and the number of the wire's atoms, with the lowest forms relaxed in r²SCAN. The orientation and termination were chosen, and the interface was kept sharp."}, "doubts": ["Some of these results are doubtful; see the notes after them."], "in_the_perfect_crystal": [{"defect": "Cl on a site", "searched": {"PET-MAD": {"starts": 5, "forms": 1}, "r²SCAN": {"forms": 1}}, "forms": [{"form": "A", "Cl": {"neighbours_A": {"Ir": [2.34, 2.34, 2.34]}, "next_atom_beyond_those_A": 2.84, "Voronoi_volume_A3": 14.7, "from_the_nearest_Ir_site_A": 0.6, "Bader_charge_e": -0.31}, "over_the_lowest_form_eV": {"r²SCAN": 0.0}}], "lowest_form_over_the_lowest_state_of_Cl_here_eV": {"r²SCAN": 0.2, "PBEsol": 0.0, "RPBE": 0.1}}, {"defect": "Cl in place of Ir, with one Ir vacancy", "searched": {"PET-MAD": {"starts": 26, "forms": 10, "paths": 221}, "r²SCAN": {"forms": 2, "paths": 1, "further_tops_looked_at": 5}}, "forms": [{"form": "A", "Cl": {"neighbours_A": {"Ir": [2.4, 2.4, 2.4, 2.4]}, "next_atom_beyond_those_A": 3.08, "Voronoi_volume_A3": 17.7, "from_the_nearest_Ir_site_A": 1.36, "Bader_charge_e": -0.37}, "emptiest_Ir_site_before_it_was_emptied": {"neighbours_A": {"Ir": [2.72, 2.72, 2.72, 2.72, 2.72, 2.72, 2.72, 2.72, 2.72, 2.72, 2.72, 2.72]}, "next_atom_beyond_those_A": 3.84, "Voronoi_volume_A3": 14.2}, "nearest_atom_to_that_site_now_A": 1.36, "Cl_to_that_A": 1.36, "over_the_lowest_form_eV": {"r²SCAN": 0.0}}, {"form": "B", "Cl": {"neighbours_A": {"Ir": [2.32, 2.35, 2.37]}, "next_atom_beyond_those_A": 2.79, "Voronoi_volume_A3": 14.8, "from_the_nearest_Ir_site_A": 0.63, "Bader_charge_e": -0.32}, "emptiest_Ir_site_before_it_was_emptied": {"neighbours_A": {"Ir": [2.72, 2.72, 2.72, 2.72, 2.72, 2.72, 2.72, 2.72, 2.72, 2.72, 2.72, 2.72]}, "next_atom_beyond_those_A": 3.84, "Voronoi_volume_A3": 14.2}, "nearest_atom_to_that_site_now_A": 2.52, "Cl_to_that_A": 4.37, "over_the_lowest_form_eV": {"r²SCAN": 1.72}}], "lowest_form_over_the_lowest_state_of_Cl_here_eV": {"r²SCAN": 0.0, "PBEsol": 0.2, "RPBE": 0.0}, "main_hops": [{"hop": 1, "between_forms": ["A", "B"], "atoms_that_move_A": [["Ir", 2.63], ["Cl", 1.42]], "Cl_at_the_top": {"neighbours_A": {"Ir": [2.35, 2.39, 2.46, 2.46, 2.53]}, "next_atom_beyond_those_A": 3.03, "Voronoi_volume_A3": 16.0, "Bader_charge_e": -0.35}, "top_over_its_two_ends_eV": {"r²SCAN": [3.19, 1.47]}, "top_over_the_lowest_form_eV": {"r²SCAN": 3.19}}], "lowest_route_in_any_direction": {"hops_in_a_repeat": 6, "repeat_A": 2.72, "highest_hop": 1, "migration_barrier_eV": {"r²SCAN": 3.19, "PBEsol": 3.26, "RPBE": 2.98}}}, {"defect": "Cl as an interstitial, or on a site beside an interstitial Ir atom", "not_calculated": "The learned potential put this defect's forms, and any routes that it found, over 1 eV above another's."}], "at_the_interface": [{"defect": "Cl on a site", "searched": {"PET-MAD": {"starts": 10, "forms": 3}, "r²SCAN": {"forms": 1}}, "forms": [{"form": "A", "Cl": {"height_A": -0.44, "neighbours_A": {"Ru": [2.26, 2.26, 2.26]}, "next_atom_beyond_those_A": 2.86, "Voronoi_volume_A3": 14.5, "from_the_nearest_Ir_site_A": 0.65, "Bader_charge_e": -0.38}, "over_the_lowest_form_eV": {"r²SCAN": 0.0}}], "lowest_form_over_the_lowest_state_of_Cl_here_eV": {"r²SCAN": 0.0, "PBEsol": 0.0, "RPBE": 0.0}}, {"defect": "Cl in place of Ir, with one Ir vacancy", "searched": {"PET-MAD": {"starts": 44, "forms": 15, "paths": 81}, "r²SCAN": {"forms": 3, "paths": 4, "further_tops_looked_at": 6}}, "forms": [{"form": "A", "Cl": {"height_A": -3.31, "neighbours_A": {"Ir": [2.39, 2.4, 2.41, 2.41]}, "next_atom_beyond_those_A": 3.09, "Voronoi_volume_A3": 17.8, "from_the_nearest_Ir_site_A": 1.36, "Bader_charge_e": -0.38}, "emptiest_Ir_site_before_it_was_emptied": {"height_A": -3.34, "neighbours_A": {"Ir": [2.71, 2.71, 2.71, 2.72, 2.72, 2.72, 2.72, 2.72, 2.72, 2.74, 2.74, 2.74]}, "next_atom_beyond_those_A": 3.84, "Voronoi_volume_A3": 14.3}, "nearest_atom_to_that_site_now_A": 1.36, "Cl_to_that_A": 1.36, "over_the_lowest_form_eV": {"r²SCAN": 0.0}}, {"form": "B", "Cl": {"height_A": -3.12, "neighbours_A": {"Ir": [2.32, 2.33, 2.36]}, "next_atom_beyond_those_A": 2.84, "Voronoi_volume_A3": 15.0, "from_the_nearest_Ir_site_A": 0.67, "Bader_charge_e": -0.34}, "emptiest_Ir_site_before_it_was_emptied": {"height_A": -3.34, "neighbours_A": {"Ir": [2.71, 2.71, 2.71, 2.72, 2.72, 2.72, 2.72, 2.72, 2.72, 2.74, 2.74, 2.74]}, "next_atom_beyond_those_A": 3.84, "Voronoi_volume_A3": 14.3}, "nearest_atom_to_that_site_now_A": 2.52, "Cl_to_that_A": 4.43, "over_the_lowest_form_eV": {"r²SCAN": 1.73}}, {"form": "C", "Cl": {"height_A": -3.46, "neighbours_A": {"Ir": [2.32, 2.36, 2.36]}, "next_atom_beyond_those_A": 2.8, "Voronoi_volume_A3": 15.0, "from_the_nearest_Ir_site_A": 0.64, "Bader_charge_e": -0.33}, "emptiest_Ir_site_before_it_was_emptied": {"height_A": -3.34, "neighbours_A": {"Ir": [2.71, 2.71, 2.71, 2.72, 2.72, 2.72, 2.72, 2.72, 2.72, 2.74, 2.74, 2.74]}, "next_atom_beyond_those_A": 3.84, "Voronoi_volume_A3": 14.3}, "nearest_atom_to_that_site_now_A": 2.52, "Cl_to_that_A": 4.43, "over_the_lowest_form_eV": {"r²SCAN": 1.77}}], "lowest_form_over_the_lowest_state_of_Cl_here_eV": {"r²SCAN": 0.33, "PBEsol": 0.74, "RPBE": 0.4}, "main_hops": [{"hop": 1, "between_forms": ["C", "C"], "atoms_that_move_A": [["Cl", 1.08]], "Cl_at_the_top": {"height_A": -3.24, "neighbours_A": {"Ir": [2.34, 2.49, 2.51, 2.62, 2.65, 2.82, 2.86, 2.99, 3.0]}, "next_atom_beyond_those_A": 3.11, "Voronoi_volume_A3": 15.0, "Bader_charge_e": -0.33}, "top_over_its_two_ends_eV": {"r²SCAN": [0.11, 0.11]}, "top_over_the_lowest_form_eV": {"r²SCAN": 1.89}}, {"hop": 2, "between_forms": ["A", "C"], "atoms_that_move_A": [["Ir", 2.5], ["Cl", 0.88]], "Cl_at_the_top": {"height_A": -3.35, "neighbours_A": {"Ir": [2.33, 2.39, 2.44, 2.49, 2.54]}, "next_atom_beyond_those_A": 3.04, "Voronoi_volume_A3": 16.1, "Bader_charge_e": -0.36}, "top_over_its_two_ends_eV": {"r²SCAN": [3.14, 1.36]}, "top_over_the_lowest_form_eV": {"r²SCAN": 3.14}}, {"hop": 3, "between_forms": ["A", "B"], "atoms_that_move_A": [["Ir", 2.5], ["Cl", 0.89]], "Cl_at_the_top": {"height_A": -3.27, "neighbours_A": {"Ir": [2.33, 2.39, 2.45, 2.49, 2.55]}, "next_atom_beyond_those_A": 3.03, "Voronoi_volume_A3": 16.1, "Bader_charge_e": -0.36}, "top_over_its_two_ends_eV": {"r²SCAN": [3.15, 1.42]}, "top_over_the_lowest_form_eV": {"r²SCAN": 3.15}}], "lowest_route_along_[-101]": {"hops_in_a_repeat": 6, "repeat_A": {"[-101]": 1.36, "[1-21]": 2.35}, "highest_hop": 3, "migration_barrier_eV": {"r²SCAN": 3.15, "PBEsol": 3.21, "RPBE": 2.93}}, "lowest_route_along_[1-21]": {"hops_in_a_repeat": 6, "repeat_A": {"[-101]": 1.36, "[1-21]": 2.35}, "highest_hop": 3, "migration_barrier_eV": {"r²SCAN": 3.15, "PBEsol": 3.21, "RPBE": 2.93}}}, {"defect": "Cl as an interstitial, or on a site beside an interstitial Ir atom", "searched": {"PET-MAD": {"starts": 75, "forms": 10, "paths": 142}, "r²SCAN": {"forms": 1, "paths": 1}}, "forms": [{"form": "A", "Cl": {"height_A": 0.57, "neighbours_A": {"Ru": [2.07, 2.07, 2.07], "Ir": [2.09]}, "next_atom_beyond_those_A": 2.63, "Voronoi_volume_A3": 11.7, "from_the_nearest_Ir_site_A": 1.66, "Bader_charge_e": -0.46}, "over_the_lowest_form_eV": {"r²SCAN": 0.0}}], "lowest_form_over_the_lowest_state_of_Cl_here_eV": {"r²SCAN": 3.15, "PBEsol": 3.28, "RPBE": 3.1}, "main_hops": [{"hop": 1, "between_forms": ["A", "A"], "atoms_that_move_A": [["Cl", 2.72]], "Cl_at_the_top": {"height_A": 1.14, "neighbours_A": {"Ru": [2.04, 2.04, 2.04, 2.23], "Ir": [2.42]}, "next_atom_beyond_those_A": 3.12, "Voronoi_volume_A3": 11.6, "Bader_charge_e": -0.53}, "top_over_its_two_ends_eV": {"r²SCAN": [1.11, 1.11]}, "top_over_the_lowest_form_eV": {"r²SCAN": 1.11}}], "lowest_route_along_[-101]": {"hops_in_a_repeat": 1, "repeat_A": {"[-101]": 2.72, "[1-21]": 0.0}, "highest_hop": 1, "migration_barrier_eV": {"r²SCAN": 1.11, "PBEsol": 1.07, "RPBE": 1.02}}, "lowest_route_along_[1-21]": {"hops_in_a_repeat": 1, "repeat_A": {"[-101]": 1.36, "[1-21]": 2.36}, "highest_hop": 1, "migration_barrier_eV": {"r²SCAN": 1.11, "PBEsol": 1.07, "RPBE": 1.02}}}], "result": {"in the perfect crystal": {"carried_in_r²SCAN_by": "Cl in place of Ir, with one Ir vacancy", "activation_energy_eV": {"r²SCAN": 3.19, "PBEsol": 3.47, "RPBE": 2.98}}, "along [-101]": {"carried_in_r²SCAN_by": "Cl in place of Ir, with one Ir vacancy", "activation_energy_eV": {"r²SCAN": 3.48, "PBEsol": 3.96, "RPBE": 3.33}}, "along [1-21]": {"carried_in_r²SCAN_by": "Cl in place of Ir, with one Ir vacancy", "activation_energy_eV": {"r²SCAN": 3.48, "PBEsol": 3.96, "RPBE": 3.33}}, "segregation_energy_eV_negative_if_bound": {"r²SCAN": -0.5, "PBEsol": -0.67, "RPBE": -0.55}, "easiest_top_over_the_lowest_state_in_the_perfect_crystal_eV": {"r²SCAN": 2.98, "PBEsol": 3.29, "RPBE": 2.79}, "easiest_direction_less_the_perfect_crystal_eV": {"r²SCAN": 0.29, "PBEsol": 0.49, "RPBE": 0.35}, "agreement": "The methods agree on the sign. In r²SCAN, PBEsol and RPBE the activation energy is higher along the interface. They span 0.20 eV, or 41% of the largest.", "with_the_segregation_energy_counted": {"about": "That difference plus the segregation energy is the change in the activation energy of the flux of Cl, while it's dilute and in equilibrium with the perfect crystal. A strongly bound one soon fills its sites, and then gains less.", "easiest_direction_less_the_perfect_crystal_eV": {"r²SCAN": -0.21, "PBEsol": -0.18, "RPBE": -0.19}, "agreement": "The methods agree on the sign. In r²SCAN, PBEsol and RPBE that flux has a lower activation energy along the interface. They span 0.03 eV, or 14% of the largest."}, "log10_rates": {"about": "The common logarithm of (kT/h) exp(−E/kT), per second, with that activation energy as E. The prefactor is assumed, and entropies and correlation are left out, so it may be off by a few powers of ten.", "at_100_C": {"easiest direction": {"r²SCAN": -34.1, "PBEsol": -40.6, "RPBE": -32.1, "spread": 8.5}, "perfect crystal": {"r²SCAN": -30.2, "PBEsol": -34.0, "RPBE": -27.4, "spread": 6.6}}, "at_400_C": {"easiest direction": {"r²SCAN": -12.9, "PBEsol": -16.5, "RPBE": -11.8, "spread": 4.7}, "perfect crystal": {"r²SCAN": -10.7, "PBEsol": -12.8, "RPBE": -9.2, "spread": 3.6}}}}, "structures": {"of": "Cl in place of Ir, with one Ir vacancy, at the interface, relaxed in r²SCAN", "cell_A": [[8.1561, 4.7089, 0.0], [-8.1561, 4.7089, 0.0], [0.0, 0.0, 21.8295]], "interface_at_z_A": 10.91, "symbols": "Ru Ru Ru Ru Ru Ru Ru Ru Ru Ru Ru Ru Ir Ir Ir Ir Ir Ir Ir Ir Ir Ir Ir Ir Ru Ru Ru Ru Ru Ru Ru Ru Ru Ru Ru Ru Ru Ru Ru Ru Ru Ru Ru Ru Ru Ru Ru Ru Ru Ru Ru Ru Ru Ru Ru Ru Ru Ru Ru Ru Ir Ir Ir Ir Ir Ir Ir Ir Ir Ir Ir Ir Ir Ir Ir Ir Ir Ir Ir Ir Ir Ir Ir Ir Ir Ir Ir Ir Ir Ir Ir Ir Ir Ir Ir Ir Ir Ir Ir Ir Ir Ir Ir Ir Ir Ir Ir Ir Ir Ir Ir Ir Ir Ir Ir Ir Ir Ir Cl", "lowest_form_A": [[-1.36, 2.36, 18.34], [-2.72, 4.71, 18.34], [2.71, 0.0, 18.34], [1.35, 2.36, 18.34], [-0.01, 4.71, 18.34], [4.07, 2.36, 18.34], [2.71, 4.71, 18.34], [1.35, 7.06, 18.34], [6.79, 2.36, 18.34], [5.43, 4.71, 18.34], [4.07, 7.06, 18.34], [8.15, 4.71, 18.34], [-4.08, 3.92, 20.51], [-5.44, 6.28, 20.51], [-0.01, 1.57, 20.51], [-1.36, 3.92, 20.51], [-2.72, 6.28, 20.51], [1.35, 3.92, 20.51], [-0.01, 6.28, 20.51], [-1.36, 8.63, 20.51], [4.07, 3.92, 20.51], [2.71, 6.28, 20.51], [1.35, 8.63, 20.51], [5.43, 6.28, 20.51], [-4.1, 3.91, 12.02], [-1.38, 2.35, 14.11], [-4.09, 3.92, 16.23], [-5.46, 6.28, 12.0], [-2.73, 4.7, 14.12], [-5.45, 6.28, 16.23], [-0.03, 1.57, 11.99], [2.7, -0.0, 14.11], [-0.01, 1.57, 16.23], [-1.37, 3.92, 12.0], [1.34, 2.35, 14.1], [-1.37, 3.92, 16.23], [-2.74, 6.27, 12.0], [-0.02, 4.7, 14.1], [-2.73, 6.28, 16.23], [1.33, 3.92, 11.99], [4.06, 2.35, 14.11], [1.35, 3.92, 16.23], [-0.03, 6.27, 12.0], [2.7, 4.7, 14.1], [-0.01, 6.28, 16.23], [-1.38, 8.62, 11.99], [1.34, 7.06, 14.1], [-1.37, 8.63, 16.23], [4.06, 3.9, 11.99], [6.78, 2.35, 14.1], [4.07, 3.92, 16.23], [2.7, 6.27, 12.0], [5.42, 4.7, 14.1], [2.71, 6.27, 16.23], [1.34, 8.63, 12.0], [4.06, 7.06, 14.11], [1.35, 8.63, 16.23], [5.42, 6.27, 12.0], [8.14, 4.7, 14.1], [5.42, 6.27, 16.23], [-2.72, 3.14, 0.93], [-1.36, 2.36, 3.15], [-4.05, 3.95, 5.31], [-1.38, 2.35, 9.81], [-4.08, 5.5, 0.93], [-2.71, 4.72, 3.13], [-5.42, 6.28, 5.38], [-2.76, 4.69, 9.9], [1.36, 0.79, 0.94], [2.72, 0.01, 3.15], [-0.01, 1.59, 5.38], [1.38, 0.8, 7.58], [2.67, -0.01, 9.86], [0.01, 3.14, 0.94], [1.36, 2.36, 3.15], [-1.33, 3.93, 5.33], [-0.03, 3.13, 7.57], [1.35, 2.33, 9.81], [-1.36, 5.5, 0.93], [0.01, 4.72, 3.13], [-2.7, 6.3, 5.33], [-1.33, 5.51, 7.52], [-0.03, 4.68, 9.81], [2.72, 3.14, 0.93], [4.08, 2.36, 3.15], [1.36, 3.93, 5.37], [2.72, 3.12, 7.58], [4.06, 2.35, 9.81], [1.36, 5.5, 0.94], [2.73, 4.71, 3.15], [0.02, 6.29, 5.35], [1.35, 5.49, 7.58], [2.7, 4.7, 9.82], [-0.0, 7.85, 0.94], [1.37, 7.08, 3.15], [-1.35, 8.64, 5.37], [-0.01, 7.85, 7.58], [1.33, 7.05, 9.84], [5.44, 3.15, 0.94], [6.81, 2.36, 3.14], [4.09, 3.91, 5.38], [5.41, 3.12, 7.57], [6.75, 2.35, 9.81], [4.08, 5.5, 0.94], [5.44, 4.72, 3.15], [2.75, 6.28, 5.38], [4.09, 5.51, 7.58], [5.41, 4.72, 9.81], [2.72, 7.85, 0.92], [4.08, 7.07, 3.15], [1.37, 8.66, 5.38], [2.68, 7.83, 7.62], [4.04, 7.03, 9.86], [6.8, 5.5, 0.93], [8.16, 4.72, 3.15], [5.44, 6.3, 5.38], [6.78, 5.52, 7.58], [8.14, 4.7, 9.82], [-3.4, 4.32, 7.61]], "top_of_the_easiest_route_A": [[-1.36, 2.36, 18.34], [-2.72, 4.71, 18.34], [2.71, 0.0, 18.34], [1.35, 2.36, 18.34], [-0.01, 4.71, 18.34], [4.07, 2.36, 18.34], [2.71, 4.71, 18.34], [1.35, 7.06, 18.34], [6.79, 2.36, 18.34], [5.43, 4.71, 18.34], [4.07, 7.06, 18.34], [8.15, 4.71, 18.34], [-4.08, 3.92, 20.51], [-5.44, 6.28, 20.51], [-0.01, 1.57, 20.51], [-1.36, 3.92, 20.51], [-2.72, 6.28, 20.51], [1.35, 3.92, 20.51], [-0.01, 6.28, 20.51], [-1.36, 8.63, 20.51], [4.07, 3.92, 20.51], [2.71, 6.28, 20.51], [1.35, 8.63, 20.51], [5.43, 6.28, 20.51], [-4.08, 3.86, 12.06], [-1.37, 2.33, 14.11], [-4.09, 3.91, 16.23], [-5.46, 6.24, 12.03], [-2.72, 4.69, 14.13], [-5.45, 6.27, 16.24], [-0.02, 1.55, 11.98], [2.7, -0.02, 14.13], [-0.01, 1.56, 16.23], [-1.36, 3.88, 12.01], [1.34, 2.33, 14.11], [-1.37, 3.91, 16.23], [-2.74, 6.26, 12.0], [-0.01, 4.68, 14.1], [-2.73, 6.27, 16.23], [1.34, 3.87, 11.97], [4.06, 2.33, 14.11], [1.35, 3.91, 16.23], [-0.03, 6.23, 12.0], [2.7, 4.68, 14.11], [-0.01, 6.26, 16.23], [-1.38, 8.6, 11.99], [1.34, 7.03, 14.12], [-1.38, 8.62, 16.23], [4.05, 3.88, 11.98], [6.78, 2.33, 14.11], [4.07, 3.91, 16.23], [2.7, 6.24, 12.02], [5.42, 4.68, 14.1], [2.71, 6.26, 16.24], [1.3, 8.58, 12.06], [4.07, 7.03, 14.12], [1.34, 8.62, 16.23], [5.43, 6.24, 12.01], [8.13, 4.69, 14.12], [5.43, 6.26, 16.24], [-2.71, 3.15, 0.94], [-1.35, 2.38, 3.14], [-4.07, 3.96, 5.3], [-1.36, 2.3, 9.81], [-4.08, 5.51, 0.92], [-2.72, 4.74, 3.12], [-5.43, 6.32, 5.31], [-2.74, 4.63, 9.95], [1.36, 0.8, 0.93], [2.72, 0.03, 3.14], [-0.0, 1.6, 5.38], [2.88, 0.92, 7.8], [2.68, -0.14, 10.01], [0.0, 3.16, 0.92], [1.36, 2.38, 3.14], [-1.34, 3.95, 5.31], [-0.04, 3.11, 7.55], [1.36, 2.25, 9.73], [-1.36, 5.51, 0.92], [0.01, 4.73, 3.13], [-2.69, 6.33, 5.32], [-1.32, 5.54, 7.5], [-0.02, 4.63, 9.81], [2.72, 3.16, 0.92], [4.09, 2.38, 3.13], [1.34, 3.96, 5.36], [2.72, 3.32, 7.5], [4.05, 2.3, 9.78], [1.36, 5.52, 0.95], [2.73, 4.73, 3.14], [0.02, 6.32, 5.34], [1.32, 5.52, 7.58], [2.69, 4.68, 9.82], [-0.0, 7.86, 0.93], [1.37, 7.1, 3.16], [-1.34, 8.67, 5.37], [-0.02, 7.9, 7.58], [1.31, 7.02, 9.84], [5.44, 3.16, 0.94], [6.81, 2.38, 3.13], [4.11, 3.95, 5.36], [5.44, 3.15, 7.56], [6.76, 2.31, 9.81], [4.08, 5.52, 0.94], [5.45, 4.74, 3.14], [2.74, 6.3, 5.38], [4.11, 5.55, 7.58], [5.41, 4.66, 9.81], [2.72, 7.86, 0.92], [4.08, 7.09, 3.15], [1.36, 8.7, 5.4], [2.64, 7.78, 7.6], [4.05, 6.99, 9.88], [6.8, 5.51, 0.92], [8.16, 4.74, 3.14], [5.45, 6.33, 5.38], [6.81, 5.54, 7.57], [8.12, 4.66, 9.82], [-3.25, 4.25, 7.64]]}, "notes_on_the_results": {"doubts": ["For Cl as an interstitial, or on a site beside an interstitial Ir atom, at the interface: it probably lies lower just beyond the searched zone, so it may not stay at the interface."]}, "run_times": ["search for forms and paths on the learned potential PET-MAD, 18 runs (107 to 121 atoms): 2 to 1,022 s each on 8 vCPUs (AMD EPYC, Intel Xeon).", "search for forms and paths on the learned potential PET-MAD, 2 runs (119 to 121 atoms): 808 to 847 s each on 16 vCPUs (AMD EPYC, Intel Xeon).", "force constants on the learned potential PET-MAD, from which DFT's optimiser starts, 7 runs (119 to 121 atoms): 32 to 123 s each on 8 vCPUs (AMD EPYC, Intel Xeon).", "r²SCAN relaxations of forms, paths and saddles in the DFT code, 11 runs (119 to 121 atoms): 12 to 92 s each on one H100.", "r²SCAN single point, with a search for lower electronic states, in the DFT code, 13 runs (107 to 121 atoms): 40 to 63 s each on one H100.", "PBEsol stresses of the perfect crystal, for its lattice, in the DFT code (1 atoms): 5 s on 16 vCPUs (AMD EPYC).", "PBEsol single point, with a search for lower electronic states, in the DFT code, 8 runs (108 to 121 atoms): 22 to 25 s each on one H100.", "RPBE stresses of the perfect crystal, for its lattice, in the DFT code (1 atoms): 5 s on 16 vCPUs (AMD EPYC).", "RPBE single point, with a search for lower electronic states, in the DFT code, 8 runs (108 to 121 atoms): 20 to 26 s each on one H100.", "r²SCAN single point, with a search for lower electronic states, in the DFT code, 2 runs (108 to 120 atoms): 49 to 50 s each on one H200.", "r²SCAN relaxations of forms, paths and saddles in the DFT code, 6 runs (107 to 108 atoms): 305 to 2,623 s each on 8 vCPUs (AMD EPYC, Intel Xeon).", "PBEsol single point, with a search for lower electronic states, in the DFT code, 3 runs (107 to 108 atoms): 110 to 126 s each on 16 vCPUs (AMD EPYC).", "RPBE single point, with a search for lower electronic states, in the DFT code, 3 runs (107 to 108 atoms): 113 to 550 s each on 16 vCPUs (AMD EPYC, Intel Xeon)."]}